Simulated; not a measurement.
{"reaction": "BCl3 + N2H4 → BCl2NHNH2 + HCl", "what": "Protolysis in the gas: the NH2NH of N2H4 takes the place of Cl on B, and that leaves with its H.", "about": "One reaction of two uncharged molecules in the gas. The first is a precursor for atomic layer or chemical vapour deposition, a fragment of one or the product of its earlier exchanges, and the other a co-reactant, etchant, by-product or radical that it may meet. Such reactions run where doses overlap, and are only analogues of those on a surface. The reaction was listed by rule, so the same pair may react faster in another way, and its molecules may never have been made. Each is taken as a monomer, though some, such as BH3 and many of Al's, dimerise. Formulas show which atoms are joined, and no multiple bonds.", "method": {"program": "PySCF 2.15.1, in Gaussian basis sets with density fitting. Elements beyond Kr have scalar-relativistic core potentials, and lighter ones no relativity.", "search": "The learned potential OrbMol-v2 searched each molecule's shapes, conformers and spins. It sought the path from random guesses with the bonds half made, and by drawing the free molecules together, and followed each saddle down on both sides. Isomers of one complex are taken to interconvert freely.", "structures": "The lowest few forms of each molecule and the lowest path's saddles were relaxed in ωB97X-D3(BJ), in def2-TZVP with def2-SVP on C and H. So were that path's intermediates, and the reactants' complex and the deepest one where the potential binds them by over 34 kJ/mol, in one whole spin. That functional also gave the harmonic vibrations (by finite differences), the dipoles, the Mayer bond orders and the Hirshfeld charges, whose free atoms are spherical, spin-restricted Hartree–Fock ones.", "energies": "Single points on those structures in def2-TZVPD, with no counterpoise correction. ωB97M-V is the main method, and each molecule has the spin that is lowest in it. Open shells are unrestricted, and so is a singlet saddle, pair's complex or molecule with a partly filled d shell, where ωB97X-D3(BJ) finds that lower. Those states were tested for stability only in that functional, from which the others start. The d⁰ molecules of Cr, Ru and Os were tested too, unless a doubt says otherwise, but are taken as open shells only where all four functionals prefer that by 8 kJ/mol or more, since exact exchange favours it. Other singlet molecules are restricted and untested. r²SCAN has no exact exchange, and usually puts barriers too low. Spin–orbit coupling is left out, but for the levels of free O, OH and halogen atoms, which are from separate first-order PBE0 runs in our DFT code.", "CCSD(T)": "On restricted Hartree–Fock orbitals with a frozen core, in def2-TZVPP, plus MP2's change on going to def2-QZVPP. It isn't extrapolated to a complete basis. Transition metals' outer s and p shells, and the d shells of Ga to Br and In to I, are correlated in these valence bases with no counterpoise correction, which overbinds their saddles and complexes (by up to 26 kJ/mol, or 39%, in a few tests in MP2).", "thermal_terms": "Ideal gases at 1 bar, of rigid rotors with unscaled harmonic vibrations, each in one conformer. The entropy of modes under about 100 cm⁻¹ is damped by Grimme's formula. All the methods share these terms.", "rates": "Transition-state theory from the free reactants over each saddle, with Eckart's tunnelling. That is in series with their meeting, as hard spheres 5 Å across, and with the products' parting, by detailed balance with such a meeting (or for a single product, with its falling apart at kT/h). They're forward rates, in the limit of high pressure, with any complex in a steady state. An error of 10 kJ/mol changes one eightfold at 300 °C. The shared entropies' error can be tenfold too, and isn't in the spread."}, "known_errors": ["Against measurements on small molecules, ωB97M-V missed three of our five marks. Its reaction enthalpies are off by 7 kJ/mol on average (8%) in 27 cases with no transition metal, which passed, and by 20 (24%) in 14 with one, which missed. Its 16 rates of abstraction are off threefold on average, which passed. Its 12 other rates are off twentyfold, and their changes between like cases by 106%, which missed. The worst are its only two of transition metals: Ti(NMe2)4 with NH3 is ten million times too slow, for no known reason, and Fe(CO)4 with H2, which changes spin, 20,000 times too fast. Its 20 activation energies are off by 7 kJ/mol (42%), which missed. In that order CCSD(T), which lacks that Ti case, is off by 6%, 16%, elevenfold, eightfold and 21%. Four more cases have no calculated rate. Nearly all the rates are of silanes and germanes, and none is of Mo, W, Ru, Rh or Ir, nor of an exchange between centres, a silylation, an addition to an oxo or a transfer of O.", "In 47 random cases with a rate, most of them small, a separate search from other random starts gave one over ten times higher in 1 (2%), by 300,000 times, and over ten times lower in 2.", "DFT refines only the potential's lowest saddle for a stage, unless that fails. "], "molecules": {"BCl3": {"spin": "singlet", "reacting_bonds": ["B–Cl 1.74 Å, order 1.33"], "charges_e": ["B +0.16"], "dipole_D": 0.0, "symmetry_number": 6}, "N2H4": {"spin": "singlet", "reacting_bonds": ["H–N 1.02 Å, order 0.99"], "dipole_D": 2.04, "symmetry_number": 2}, "BCl2NHNH2": {"spin": "singlet", "reacting_bonds": ["B–N 1.39 Å, order 1.49; summed over that group's 2 donor atoms, 1.53"], "charges_e": ["B +0.16"], "dipole_D": 1.54, "symmetry_number": 1}, "HCl": {"spin": "singlet", "reacting_bonds": ["H–Cl 1.28 Å, order 0.99"], "dipole_D": 1.26, "symmetry_number": 1}}, "reaction_enthalpy_at_298_K_kJ_mol": {"ωB97M-V": -63.9, "PW6B95-D3(BJ)": -62.1, "PBE0-D3(BJ)": -61.9, "r²SCAN-D4": -61.6, "CCSD(T)": -63.6, "range": "2.3 kJ/mol, 4% of their mean size", "signs": "agree"}, "of_which_zero_point_kJ_mol": -7.4, "reaction_entropy_at_298_K_J_mol_K": -8.8, "ωB97M-V_reaction_free_energy_at_1_bar_kJ_mol": {"100 °C": -60.7, "200 °C": -60.0, "300 °C": -59.5, "400 °C": -59.2}, "paths": [{"whole_spin": "singlet", "tries": 264, "path": "The lowest found. A lower one may exist.", "stages": [{"saddle_between": "the reactants' complex and the products' complex, by descents in DFT", "imaginary_mode_cm-1": "775i", "enthalpy_over_the_free_reactants_at_298_K_kJ_mol": {"ωB97M-V": 1.6, "PW6B95-D3(BJ)": 5.8, "PBE0-D3(BJ)": -8.5, "r²SCAN-D4": -13.0, "CCSD(T)": 5.8, "range": "18.8 kJ/mol, of values near zero", "signs": "differ"}, "of_which_zero_point_kJ_mol": -3.1, "entropy_at_298_K_J_mol_K": -152.2, "parting": ["B–Cl 2.68 Å, order 0.31", "H–N 1.19 Å, order 0.53"], "forming": ["B–N 1.51 Å, order 1.04; summed over that group's 2 donor atoms, 1.09", "H–Cl 1.65 Å, order 0.46"], "charge_on_the_first_reactants_atoms_e": -0.27, "structure_Å": "Cl 0.00 0.00 0.00; B -1.25 0.71 0.98; Cl -0.33 3.19 1.41; Cl -2.87 0.95 0.40; N -0.96 0.77 2.46; H -0.35 0.03 2.80; H -0.41 1.81 2.30; N -2.01 1.02 3.40; H -2.12 2.03 3.43; H -2.87 0.63 3.03"}], "lowest_complexes_found": [{"what": "the reactants' complex", "enthalpy_over_the_free_reactants_at_298_K_kJ_mol": {"ωB97M-V": -127.1, "PW6B95-D3(BJ)": -119.5, "PBE0-D3(BJ)": -131.0, "r²SCAN-D4": -127.2, "range": "11.5 kJ/mol, 9% of their mean size", "signs": "agree"}, "entropy_at_298_K_J_mol_K": -164.5, "parting": ["B–Cl 1.83 Å, order 1.15", "H–N 1.02 Å, order 0.97"], "forming": ["B–N 1.61 Å, order 0.84; summed over that group's 2 donor atoms, 0.89", "H–Cl 2.65 Å, order 0.04"], "charge_on_the_first_reactants_atoms_e": -0.4}]}], "rates": {"°C": [100, 200, 300, 400], "log10_rate_constant_cm3_per_molecule_and_s": {"ωB97M-V": [-14.5, -14.4, -14.2, -14.1], "PW6B95-D3(BJ)": [-15.1, -14.8, -14.6, -14.4], "PBE0-D3(BJ)": [-13.2, -13.3, -13.3, -13.3], "r²SCAN-D4": [-12.6, -12.8, -12.9, -13.0], "CCSD(T)": [-15.1, -14.8, -14.6, -14.4], "range": [2.5, 2.0, 1.7, 1.4]}, "ωB97M-V_log10_chance_per_collision": [-5.2, -5.0, -4.9, -4.9], "ωB97M-V_limited_at_300_°C_by": "a saddle", "ωB97M-V_tunnelling_factor_at_the_highest_saddle": [1.3, 1.2, 1.1, 1.1]}, "run_times": ["search over shapes, conformers and spins, with the learned potential OrbMol-v2, 4 runs (2 to 8 atoms): 10 to 23 s each on 4 vCPUs (AMD EPYC).", "ωB97X-D3(BJ) relaxations and vibrations, and single points in four functionals, in PySCF, 3 runs (2 to 6 atoms): 8 to 66 s each on 4 vCPUs (AMD EPYC).", "ωB97X-D3(BJ) relaxations and vibrations, and single points in four functionals, in PySCF (8 atoms): 146 s on 8 vCPUs (AMD EPYC).", "search for a reaction's path, with the learned potential OrbMol-v2, 2 runs (10 atoms): 195 to 276 s each on 16 vCPUs (AMD EPYC, Intel Xeon).", "ωB97X-D3(BJ) saddle search and vibrations, and single points in four functionals, in PySCF (10 atoms): 785 s on 8 vCPUs (AMD EPYC).", "ωB97X-D3(BJ) relaxation of a complex, its vibrations, and single points in four functionals, in PySCF (10 atoms): 273 s on 8 vCPUs (AMD EPYC).", "CCSD(T) in a triple-zeta basis, and MP2 in that and a quadruple-zeta one, in PySCF, 2 runs (8 to 10 atoms): 235 to 1,361 s each on 8 vCPUs (AMD EPYC).", "CCSD(T) in a triple-zeta basis, and MP2 in that and a quadruple-zeta one, in PySCF, 3 runs (2 to 6 atoms): 4 to 63 s each on 4 vCPUs (AMD EPYC)."]}